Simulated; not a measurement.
{"formula": "YPdGa4", "space_group": "Cmcm", "property": "Bader charges", "method": {"name": "r²SCAN, with Bader's analysis of the density", "program": "our DFT code", "known_error": "In our tests on over 100 crystals, our DFT code's and VASP's mean charges of an element differed by 0.01 e in the median, and by about 0.3 e at most, in perchlorates, where our DFT code's match a calculation with all the electrons."}, "notes": ["Sites are numbered by element in the order of the structure's list, and are given only where an element's atoms differ by 0.05 e or more.", "A Bader charge is not an oxidation state: in a salt it's usually smaller, and in an alloy it also counts how the atoms share the space.", "Our own script averages the atoms' charges, and gives any maximum of the density on a bond between two like atoms of a non-metal or metalloid to those atoms.", "Electrons between the atoms, as in an electride, count as an atom's unless the density has a maximum there."], "structure": {"cell": {"a": 4.219, "b": 15.387, "c": 6.659}, "sites": [["Y", "4c", 0, 0.3789, 0.25], ["Pd", "4c", 0, 0.7229, 0.25], ["Ga", "4a", 0, 0, 0], ["Ga", "4c", 0, 0.5636, 0.25], ["Ga", "8f", 0, 0.1767, 0.0515]], "relaxed_in": "r²SCAN", "starting_structure": "a guess, made by putting other elements into another crystal's structure, and relaxing or resizing it with learned potentials"}, "values": {"mean_charges_e": {"Y": 1.64, "Pd": -1.11, "Ga": -0.13}, "charges_of_unlike_sites_e": {"Ga1": -0.33, "Ga2": -0.19, "Ga3": 0.0}, "mean_basin_volumes_Å3": {"Y": 15.9, "Pd": 20.1, "Ga": 18.0}}, "ground_state": {"method": "r²SCAN", "program": "our DFT code", "energy_above_hull_meV_per_atom": 26, "magnetic_order": "none"}, "run_times": {"this_property": ["Our DFT code, r²SCAN single point with Bader charges (12 atoms, 480 k-points): 16 s on 16 vCPUs (AMD EPYC)."]}}